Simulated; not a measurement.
{"formula": "Sr5Pu3O12", "space_group": "P-62m", "property": "band gap", "method": {"name": "HSE06, without phonons or spin–orbit coupling", "program": "dft"}, "notes": ["HSE06 exaggerates a metal's splitting of the spins, and can make a half-metal of one that really has no such gap, or no moments.", "The calculation keeps the crystal's symmetry, so it could miss a gap that needs orbitals or charges to order, or atoms to pair.", "The remaining notes are on the crystal's structure and ground state.", "A partly filled 5f shell has several states in r²SCAN, and a calculation can end in one that is up to 0.1 eV per atom above the lowest, with another gap and another ranking of the magnetic orders.", "r²SCAN can give a metal moments that are too large, or that the real one lacks, and can choose the wrong order."], "caution": "Some of these results are doubtful; see the notes after them.", "structure": {"cell": {"a": 10.118, "c": 3.548}, "sites": [["Sr", "2c", "1/3", "2/3", 0], ["Sr", "3f", 0.2828, 0, 0], ["Pu", "3g", 0.6578, 0, 0.5], ["O", "3f", 0.5265, 0, 0], ["O", "3f", 0.7935, 0, 0], ["O", "6k", 0.2085, 0.4458, 0.5]], "relaxed_in": "r²SCAN", "starting_structure": "a guess, made by putting other elements into another crystal's structure, and relaxing or resizing it with learned potentials"}, "values": {"band_gap_eV": 0.0, "gap_of_one_spin_eV": 4.7}, "ground_state": {"method": "r²SCAN", "program": "dft", "energy_above_hull_meV_per_atom": 1, "band_gap_eV": 0.0, "band_gap_with_spin_orbit_eV": 0.0, "magnetic_order": "ferromagnetic", "kind_of_order_is_decided_in_this_method": false}, "notes_on_the_results": {"notes": ["It is a half-metal in HSE06: the minority spin has a gap of 4.70 eV, with the Fermi level about 2.2 eV above the gap's lower edge.", "HSE06's state is the lower of two that were found with the d or f orbitals filled differently, by 11 meV per atom.", "In r²SCAN it is a half-metal too.", "The remaining notes are on the crystal's structure and ground state.", "The ground state's moments on plutonium are the spins alone, without the orbital moments that spin–orbit coupling brings. The real moments on plutonium, and their order, may be quite different, or they may vanish.", "The magnetic order is undecided, since the lowest states are too close to rank with confidence.", "A distortion to a lower symmetry strains the crystal by up to 0.4% and shifts atoms by up to 0.06 Å, which is averaged out in the structure that is given.", "r²SCAN puts the filled 5f levels of plutonium too high and the empty ones too low, which can close a gap, and then makes its magnetic order unreliable. Such salts are usually insulators, so the real crystal may well have a gap.", "Spin–orbit coupling takes the ground state's density of states at the Fermi level from 0.11 to 0.38 per eV per atom."], "on_the_method": {"known_error": "In our tests HSE06 and r²SCAN disagreed on which magnets are half-metals, as on Co₂MnSi and Co₂FeSi, and we have no test of one spin's gap against measurement."}}, "run_times": {"this_property": ["HSE06 single point with band energies (20 atoms, 70 k-points, bands at 11 k-points, spin-polarised): 1.8 h on 16 vCPUs (Intel Xeon).", "HSE06 single point with band energies, 3 runs (20 atoms, 70 k-points, bands at 11 k-points, spin-polarised): 12 min to 2.5 h each on 32 vCPUs, summing to 4.6 h.", "PBEsol+U single point, 5 runs (20 atoms, 12 k-points, spin-polarised): 46 s to 6.8 min each on 4 vCPUs (Intel Xeon), summing to 16 min.", "PBEsol+U search for the lowest filling of the orbitals (20 atoms, 12 k-points, spin-polarised, light settings): 14 min on 4 vCPUs (Intel Xeon).", "HSE06 single point with band energies, with its SCF unconverged (20 atoms, 70 k-points, bands at 11 k-points, spin-polarised): 4.7 min on 32 vCPUs (Intel Xeon).", "Together these used 181 vCPU-hours."]}}